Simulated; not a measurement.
{"formula": "RbCmSe2", "space_group": "R-3m", "property": "altermagnetism and spin splitting", "method": {"name": "r²SCAN+rVV10", "program": "dft", "known_error": "Its classing of a given order agreed with a second analysis for all 137 antiferromagnets in our tests, so it is as sure as the calculated order and structure."}, "notes": ["These values belong to the calculated collinear order, which may well not be the real one, and another order would have others.", "The values leave out spin–orbit coupling.", "The remaining notes are on the crystal's structure and ground state.", "Nearly all the compounds of Cm from which the hull is built are copies of like elements' compounds, so a missing competing phase is likelier than usual.", "The gap in r²SCAN+rVV10 is typically 20 to 30% too narrow, by our tests.", "With spin–orbit coupling a gap in r²SCAN+rVV10 is usually too narrow, so it needn't be nearer the real one than the gap without.", "r²SCAN+rVV10 can choose the wrong magnetic order, or give one to a crystal that really has none."], "structure": {"cell": {"a": 4.285, "c": 23.696}, "sites": [["Rb", "3a", 0, 0, 0], ["Cm", "3b", 0, 0, 0.5], ["Se", "6c", 0, 0, 0.2337]], "relaxed_in": "r²SCAN+rVV10", "starting_structure": "a guess, made by putting other elements into another crystal's structure, with its cell estimated from like compounds, by learned potentials and a fit to DFT's volumes"}, "values": {"is_altermagnet": false, "largest_spin_moment_within_a_sphere_μB": 6.77}, "ground_state": {"method": "r²SCAN+rVV10", "program": "dft", "energy_above_hull_meV_per_atom": 0, "magnetic_order": "antiferromagnetic"}, "notes_on_the_results": {"notes": ["In the calculated order, spins are opposed in 2/3 of the Cm–Cm pairs at 4.29 Å. The real crystal's pattern can be another.", "It isn't an altermagnet, since a translation takes one spin's atoms to the other's, which makes the two spins' bands the same at every k-point. None of the orders that were searched is one."]}}